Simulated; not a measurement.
{"material": "Pnma SrRuO₃(010) on Cm InGa₃N₄(010) [wurtzite (11-20)]", "family": "metals on semiconductors and insulators", "design": {"substrate": "InGa3N4", "film": "SrRuO3", "fit": 1}, "method": "One abrupt interface between two stoichiometric slabs in vacuum, at 0 K, with the film strained to the substrate. Indices are on the axes of each space group's standard setting. Each crystal was relaxed beforehand in r²SCAN+rVV10 in VASP. The learned potential PET-MAD ranked its faces and endings, and with D3 chose the arrangement, and but for magnetic metals and some other magnets set the film's thinning and inner displacements and each slab's far face, which DFT holds as they are. r²SCAN+rVV10 in our DFT code (PAW, 480 eV, dipole correction) relaxed up to 6 Å on each side of the interface, and the same atoms of each slab alone, for up to three pairs of endings. The values are those of the pair with the highest work of separation less the cost of its two cuts, which is the potential's less what the bare slabs gain in DFT. Band edges are those of the unstrained bulk crystals in HSE06, plus any spin–orbit shift from r²SCAN in VASP, lined up by the atoms' potentials in each slab's middle, and followed to the interface along any field there.", "check_against_measurements": {"summary": "The barriers were compared with published measurements on 249 pairs, whatever face was measured and with a pair's two barriers related by its measured gap, and were 0.45 eV off for electrons and 0.53 for holes (root mean square), with the largest misses on wide gaps. Their differences between two substrates under one metal beat predicting none, though for electrons only narrowly without the gaps of over 5 eV, but those between two metals on one substrate didn't: they were 0.44 eV off against 0.38, though 70% of those measured at 0.2 eV or more had the right sign. The works were compared with those of 62 pairs, mostly from liquid drops on ceramics or glass and then raised by 28% (the median by which the solid metals' calculated surface energies exceed their liquids' measured surface tensions), and were 0.76 J/m² too high on average, most of all on nitrides, SiC and diamond, and their differences were worse than predicting none (1.04 against 0.54 J/m²). The dipole is unchecked. Where two metals' barriers were calculated to differ by 0.65 eV or more, the measured difference was typically a third of that, so a ranking of metals is the calculation's, and may not hold in real contacts. The 25 electron barriers that were calculated at 0.6 eV or less, with 1.5 eV or more for holes, were 0.5 eV too low on average. About a fifth of the library was added after this comparison: most of its magnets, ordered alloys and semimetals, every crystal of over 24 atoms, and those with Pr, Nd or a noble gas. Eleven electron barriers with those metals, seven of them Cr's, were then 0.77 eV off, or 0.43 without Cr on BN, which was 2.2 eV too low. Three more were stopped unfinished.", "properties": {"electron barrier": {"bar": "missed, with an error in a change of substrate of 0.63 eV, against a bar of 0.40 and 1.31 for predicting no change", "least_change_taken_as_resolved": "0.65 eV"}, "hole barrier": {"bar": "missed, with an error in a change of substrate of 0.80 eV, against a bar of 0.40 and 1.71 for predicting no change", "least_change_taken_as_resolved": "0.8 eV"}}, "failed": {"a barrier's change between two metals on one substrate": "an error of 0.44 eV, against a bar of 0.40 and 0.38 for predicting no change", "work of separation": "an error in a change of 1.04 J/m², against a bar of 0.45 and 0.54 for predicting no change"}}, "known_limit": "Against measurements of liquid metals on crystals with a gap, this method's works of separation did worse than predicting no change. They are those of ideal, clean faces, and can be many times the measured ones, above all on diamond, SiC and nitrides. Our DFT code often warns that a k-mesh, which is shifted off Γ, lacks the crystal's symmetry. For 107 bulk crystals with that warning, the HSE06 gaps were within 0.1 eV of VASP's. Its effect on the slabs is untested.", "warnings": ["InGa₃N₄ is a small ordered cell, which stands for a crystal whose mixed atoms are usually disordered. Its gap and band edges may differ from a random one's by a few tenths of an eV.", "Nothing tests how far the two crystals would react in time, or whether this interface could be grown. Other faces, endings or oxygen contents can give very different values."], "substrate": {"formula": "InGa3N4", "space_group": "Cm", "lattice_lengths_A": [12.058, 3.263, 5.677], "face": "(010)", "cells_in_the_ending": 1, "outer_planes_before_relaxing": "InGa₃N₄, InGa₃N₄ at 1.6 Å", "on_the_relaxed_bare_face": "each element's outermost atom lies at a depth of 0.0 Å for N, 0.1 Å for In and 0.4 Å for Ga", "hse06_gap_eV": 2.19, "r2scan_rvv10_gap_without_spin_orbit_coupling_eV": 1.36, "spin_orbit_coupling_included": true, "bare_ionisation_energy_eV": 6.17, "bare_electron_affinity_eV": 3.99}, "film": {"formula": "SrRuO3", "space_group": "Pnma", "lattice_lengths_A": [5.531, 7.848, 5.568], "face": "(010)", "cells_in_the_ending": 1, "outer_planes_before_relaxing": "Ru₂O₂, O₂ at 0.5 Å, Sr₂O₂ at 2.2 Å", "on_the_relaxed_bare_face": "each element's outermost atom lies at a depth of 0.0 Å for O, 0.3 Å for Ru and 2.1 Å for Sr", "note": "The lattice lengths are the unstrained crystal's, and the bare levels the strained film's.", "bare_work_function_eV": 4.78}, "fit": "2 cells of SrRuO₃(010) on 1 of InGa₃N₄(010), with [001] along [001], in 60.5 Å² and 172 atoms; the film is strained by +2.0% and −3.6% in the plane and +0.9% along its normal", "values": {"electron_barrier_eV": 0.82, "hole_barrier_eV": 1.37, "work_of_separation_J_per_m2": 3.06, "shortest_distance_across_A": 1.97, "interface_dipole_eV": -0.03}, "standard_errors": {}, "definitions": {"electron_barrier_eV": "The substrate's conduction edge less the Fermi level.", "hole_barrier_eV": "The Fermi level less the substrate's valence edge.", "work_of_separation_J_per_m2": "The energy to part the interface into two relaxed slabs, with the film still strained.", "shortest_distance_across_A": "The shortest distance between an atom of the substrate and one of the film.", "interface_dipole_eV": "How far joining raises the film's levels against the substrate's, from where a common vacuum level puts them."}, "search": ["the learned potential PET-MAD, with D3's dispersion, relaxed 32 placings of 2 pairs of endings, and has a work of separation of 2.71 J/m² for this one", "InGa₃N₄ ends, before relaxing and in one cell of its face, in InGa₃N₄, InGa₃N₄ at 1.6 Å", "SrRuO₃ ends, before relaxing and in one cell of its face, in Ru₂O₂, O₂ at 0.5 Å, Sr₂O₂ at 2.2 Å", "InGa₃N₄'s indices are on its ordered cell's axes, and its (010) is the (11-20) face of its parent wurtzite", "in the search, ferromagnetic SrRuO₃ kept its bulk's structure throughout"], "other_endings": ["in the same DFT with SrRuO₃ ending in Sr₂O₂, Ru₂O₂ at 1.8 Å, O₂ at 2.2 Å, which ranks 1.12 J/m² behind: electron barrier 1.41 eV, hole barrier 0.78 eV, dipole −3.40 eV and work of separation 1.87 J/m², with a bare work function of 2.00 eV for SrRuO₃ and O–Ga nearest across (its joined cell's furthest atom, of Sr, moved 0.33 Å)"], "bonding": "shortest distance across 1.97 Å (Ru–N, the film's atom first); contacts within 1.17 times their covalent radii and 0.7 Å of both atoms' shortest: Ru–N 6.6 per nm² at 1.97–2.03 Å, O–Ga 6.6 per nm² at 2.03–2.20 Å, O–In 3.3 per nm² at 2.20–2.25 Å", "structure": {"cell_A": [[5.677, 0.0, 0.0], [0.051, 10.665, 0.0], [0.0, 0.0, 48.0]], "symbols": "In Ga Ga Ga N N N N In Ga Ga Ga N N N N In Ga Ga Ga N N N N In Ga Ga Ga N N N N In Ga Ga Ga N N N N In Ga Ga Ga N N N N In Ga Ga Ga N N N N In Ga Ga Ga N N N N In Ga Ga Ga N N N N In Ga Ga Ga N N N N In Ga Ga Ga N N N N In Ga Ga Ga N N N N In Ga Ga Ga N N N N In Ga Ga Ga N N N N Sr Sr O O O O Ru Ru O O Sr Sr O O O O Ru Ru O O Sr Sr O O O O Ru Ru O O Sr Sr O O O O Ru Ru O O Sr Sr O O O O Ru Ru O O Sr Sr O O O O Ru Ru O O", "substrate_atoms": 112, "positions_from_the_learned_potential_A": [[2.76, 5.26, 7.6], [1.18, 2.55, 7.9], [2.64, 10.59, 7.87], [1.16, 7.87, 7.95], [2.9, 3.23, 7.66], [0.99, 0.77, 7.45], [2.8, 8.75, 7.79], [0.87, 6.09, 7.6], [5.63, 0.02, 9.12], [3.83, 8.04, 9.26], [5.7, 5.36, 9.19], [3.82, 2.66, 9.24], [5.69, 8.57, 9.32], [3.92, 6.1, 9.15], [0.02, 3.35, 9.25], [3.65, 0.7, 9.26], [2.88, 5.35, 10.85], [0.97, 2.7, 10.92], [2.79, 0.01, 10.9], [0.98, 7.96, 10.93], [2.87, 3.22, 10.89], [1.02, 0.77, 10.83], [2.85, 8.67, 10.91], [0.86, 6.0, 10.87], [0.0, 0.0, 12.51], [3.82, 8.04, 12.51], [5.67, 5.35, 12.51], [3.78, 2.62, 12.51], [0.04, 8.54, 12.51], [3.91, 6.12, 12.51], [5.66, 3.35, 12.51], [3.67, 0.67, 12.51], [2.87, 5.33, 14.14], [0.95, 2.71, 14.14], [2.81, 0.02, 14.14], [0.97, 7.96, 14.14], [2.86, 3.21, 14.14], [1.05, 0.78, 14.14], [2.85, 8.68, 14.14], [0.86, 6.0, 14.14], [0.0, 0.0, 15.77], [3.82, 8.04, 15.77], [5.67, 5.35, 15.77], [3.78, 2.62, 15.77], [0.04, 8.54, 15.77], [3.91, 6.12, 15.77], [5.66, 3.35, 15.77], [3.67, 0.67, 15.77], [2.87, 5.33, 17.41], [0.95, 2.71, 17.41], [2.81, 0.02, 17.41], [0.97, 7.96, 17.41], [2.86, 3.21, 17.41], [1.05, 0.78, 17.41], [2.85, 8.68, 17.41], [0.86, 6.0, 17.41], [0.0, 0.0, 19.04], [3.82, 8.04, 19.04], [5.67, 5.35, 19.04], [3.78, 2.62, 19.04], [0.04, 8.54, 19.04], [3.91, 6.12, 19.04], [5.66, 3.35, 19.04], [3.67, 0.67, 19.04], [2.87, 5.33, 20.67], [0.95, 2.71, 20.67], [2.81, 0.02, 20.67], [0.97, 7.96, 20.67], [2.86, 3.21, 20.67], [1.05, 0.78, 20.67], [2.85, 8.68, 20.67], [0.86, 6.0, 20.67], [0.0, 0.0, 22.3], [3.82, 8.04, 22.3], [5.67, 5.35, 22.3], [3.78, 2.62, 22.3], [0.04, 8.54, 22.3], [3.91, 6.12, 22.3], [5.66, 3.35, 22.3], [3.67, 0.67, 22.3], [2.87, 5.33, 23.93], [0.95, 2.71, 23.93], [2.81, 0.02, 23.93], [0.97, 7.96, 23.93], [2.86, 3.21, 23.93], [1.05, 0.78, 23.93], [2.85, 8.68, 23.93], [0.86, 6.0, 23.93], [0.04, 0.01, 25.62], [3.83, 8.05, 25.52], [5.66, 5.37, 25.55], [3.8, 2.62, 25.51], [0.05, 8.54, 25.55], [3.9, 6.12, 25.59], [5.66, 3.36, 25.54], [3.7, 0.67, 25.55], [2.8, 5.33, 27.2], [0.98, 2.7, 27.13], [2.87, 0.02, 27.18], [0.98, 8.01, 27.19], [2.83, 3.24, 27.14], [1.11, 0.79, 27.26], [2.84, 8.7, 27.17], [0.84, 6.05, 27.22], [0.27, 0.23, 29.1], [3.94, 8.03, 28.61], [5.6, 5.32, 28.74], [3.88, 2.59, 28.59], [5.68, 8.74, 28.67], [3.88, 6.14, 28.77], [5.61, 3.4, 28.63], [3.81, 0.72, 28.7], [3.28, 8.66, 40.55], [0.37, 0.66, 40.55], [2.91, 0.52, 40.55], [0.71, 3.19, 40.55], [4.85, 10.03, 38.8], [4.49, 2.03, 38.8], [0.4, 3.21, 38.57], [3.22, 0.54, 38.57], [1.65, 1.72, 38.35], [2.01, 9.72, 38.35], [3.22, 3.09, 36.59], [0.4, 0.42, 36.59], [3.54, 0.56, 36.59], [0.11, 8.56, 36.59], [2.01, 9.72, 34.84], [1.65, 1.72, 34.84], [3.22, 0.54, 34.61], [0.4, 3.21, 34.61], [4.49, 2.03, 34.39], [4.85, 10.03, 34.39], [3.28, 8.66, 32.63], [0.37, 0.66, 32.63], [2.91, 0.52, 32.63], [0.71, 3.19, 32.63], [4.85, 10.03, 30.88], [4.49, 2.03, 30.88], [0.4, 3.21, 30.65], [3.22, 0.54, 30.65], [1.65, 1.72, 30.43], [2.01, 9.72, 30.43], [3.26, 3.32, 40.55], [0.39, 5.99, 40.55], [2.94, 5.85, 40.55], [0.74, 8.52, 40.55], [4.83, 4.69, 38.8], [4.51, 7.36, 38.8], [0.42, 8.54, 38.57], [3.25, 5.87, 38.57], [1.67, 7.05, 38.35], [1.99, 4.38, 38.35], [3.24, 8.42, 36.59], [0.43, 5.75, 36.59], [3.56, 5.89, 36.59], [0.08, 3.22, 36.59], [1.99, 4.38, 34.84], [1.67, 7.05, 34.84], [3.25, 5.87, 34.61], [0.42, 8.54, 34.61], [4.51, 7.36, 34.39], [4.83, 4.69, 34.39], [3.26, 3.32, 32.63], [0.39, 5.99, 32.63], [2.94, 5.85, 32.63], [0.74, 8.52, 32.63], [4.83, 4.69, 30.88], [4.51, 7.36, 30.88], [0.42, 8.54, 30.65], [3.25, 5.87, 30.65], [1.67, 7.05, 30.43], [1.99, 4.38, 30.43]], "relaxed_positions_A": [[2.76, 5.26, 7.6], [1.18, 2.55, 7.9], [2.64, 10.59, 7.87], [1.16, 7.87, 7.95], [2.9, 3.23, 7.66], [0.99, 0.77, 7.45], [2.8, 8.75, 7.79], [0.87, 6.09, 7.6], [5.63, 0.02, 9.12], [3.83, 8.04, 9.26], [5.7, 5.36, 9.19], [3.82, 2.66, 9.24], [5.69, 8.57, 9.32], [3.92, 6.1, 9.15], [0.02, 3.35, 9.25], [3.65, 0.7, 9.26], [2.88, 5.35, 10.85], [0.97, 2.7, 10.92], [2.79, 0.01, 10.9], [0.98, 7.96, 10.93], [2.87, 3.22, 10.89], [1.02, 0.77, 10.83], [2.85, 8.67, 10.91], [0.86, 6.0, 10.87], [0.0, 0.0, 12.51], [3.82, 8.04, 12.51], [5.67, 5.35, 12.51], [3.78, 2.62, 12.51], [0.04, 8.54, 12.51], [3.91, 6.12, 12.51], [5.66, 3.35, 12.51], [3.67, 0.67, 12.51], [2.87, 5.33, 14.14], [0.95, 2.71, 14.14], [2.81, 0.02, 14.14], [0.97, 7.96, 14.14], [2.86, 3.21, 14.14], [1.05, 0.78, 14.14], [2.85, 8.68, 14.14], [0.86, 6.0, 14.14], [0.0, 0.0, 15.77], [3.82, 8.04, 15.77], [5.67, 5.35, 15.77], [3.78, 2.62, 15.77], [0.04, 8.54, 15.77], [3.91, 6.12, 15.77], [5.66, 3.35, 15.77], [3.67, 0.67, 15.77], [2.87, 5.33, 17.41], [0.95, 2.71, 17.41], [2.81, 0.02, 17.41], [0.97, 7.96, 17.41], [2.86, 3.21, 17.41], [1.05, 0.78, 17.41], [2.85, 8.68, 17.41], [0.86, 6.0, 17.41], [0.0, 0.0, 19.04], [3.82, 8.04, 19.04], [5.67, 5.35, 19.04], [3.78, 2.62, 19.04], [0.04, 8.54, 19.04], [3.91, 6.12, 19.04], [5.66, 3.35, 19.04], [3.67, 0.67, 19.04], [2.87, 5.33, 20.67], [0.95, 2.71, 20.67], [2.81, 0.02, 20.67], [0.97, 7.96, 20.67], [2.86, 3.21, 20.67], [1.05, 0.78, 20.67], [2.85, 8.68, 20.67], [0.86, 6.0, 20.67], [0.0, 0.0, 22.3], [3.82, 8.04, 22.3], [5.67, 5.35, 22.3], [3.78, 2.62, 22.3], [0.04, 8.54, 22.3], [3.91, 6.12, 22.3], [5.66, 3.35, 22.3], [3.67, 0.67, 22.3], [2.87, 5.33, 23.93], [0.95, 2.71, 23.93], [2.81, 0.02, 23.93], [0.97, 7.96, 23.93], [2.86, 3.21, 23.93], [1.05, 0.78, 23.93], [2.85, 8.68, 23.93], [0.86, 6.0, 23.93], [0.02, 0.01, 25.6], [3.83, 8.04, 25.54], [5.67, 5.36, 25.57], [3.8, 2.62, 25.54], [0.04, 8.56, 25.54], [3.91, 6.12, 25.58], [5.67, 3.35, 25.54], [3.69, 0.67, 25.54], [2.83, 5.32, 27.2], [1.0, 2.72, 27.15], [2.83, 0.01, 27.16], [0.98, 7.99, 27.16], [2.87, 3.22, 27.17], [1.08, 0.8, 27.23], [2.83, 8.69, 27.17], [0.86, 6.06, 27.19], [0.2, 0.17, 29.02], [3.84, 8.07, 28.74], [5.74, 5.48, 28.88], [3.89, 2.64, 28.71], [5.65, 8.69, 28.65], [3.91, 6.13, 28.76], [5.66, 3.48, 28.63], [3.77, 0.7, 28.67], [3.29, 8.62, 40.5], [0.38, 0.62, 40.5], [2.92, 0.48, 40.5], [0.72, 3.15, 40.5], [4.86, 9.99, 38.74], [4.5, 1.99, 38.74], [0.41, 3.17, 38.52], [3.23, 0.5, 38.52], [1.66, 1.68, 38.29], [2.02, 9.68, 38.29], [3.23, 3.05, 36.54], [0.41, 0.38, 36.54], [3.55, 0.52, 36.54], [0.12, 8.52, 36.54], [2.01, 9.67, 34.79], [1.67, 1.67, 34.83], [3.24, 0.5, 34.57], [0.42, 3.16, 34.57], [4.51, 2.0, 34.35], [4.86, 9.99, 34.35], [3.28, 8.63, 32.64], [0.43, 0.6, 32.68], [2.92, 0.52, 32.61], [0.73, 3.14, 32.63], [4.98, 10.12, 30.93], [4.3, 2.22, 30.66], [0.47, 3.19, 30.58], [3.2, 0.45, 30.56], [1.41, 1.43, 30.35], [2.18, 9.47, 30.28], [3.27, 3.29, 40.5], [0.4, 5.96, 40.5], [2.95, 5.82, 40.5], [0.75, 8.48, 40.5], [4.84, 4.66, 38.74], [4.52, 7.33, 38.74], [0.43, 8.5, 38.52], [3.26, 5.84, 38.52], [1.68, 7.01, 38.29], [2.0, 4.35, 38.29], [3.25, 8.38, 36.54], [0.44, 5.72, 36.54], [3.57, 5.86, 36.54], [0.09, 3.19, 36.54], [1.99, 4.34, 34.8], [1.69, 7.0, 34.84], [3.26, 5.83, 34.57], [0.44, 8.49, 34.57], [4.53, 7.33, 34.35], [4.83, 4.66, 34.35], [3.26, 3.26, 32.61], [0.45, 5.91, 32.66], [2.93, 5.83, 32.62], [0.77, 8.43, 32.61], [5.0, 4.83, 30.85], [4.28, 7.57, 30.75], [0.46, 8.41, 30.56], [3.22, 5.8, 30.57], [1.35, 6.65, 30.16], [2.19, 4.14, 30.33]], "largest_force_eV_per_A": 0.065}, "run_times": ["structure search with the learned potential PET-MAD and D3 (172 atoms): 483 s on 16 vCPUs (AMD EPYC).", "r²SCAN+rVV10 potentials and edges of a bulk crystal in our DFT code (8 atoms): 13 s on 16 vCPUs (AMD EPYC).", "HSE06 band edges of a bulk crystal in our DFT code (8 atoms): 9 s on 16 vCPUs (Intel Xeon).", "r²SCAN+rVV10 relaxation of a slab in our DFT code, 5 runs (60 to 172 atoms): 91 to 3,621 s each on 16 vCPUs (AMD EPYC).", "r²SCAN+rVV10 single point of a slab in our DFT code, 2 runs (172 atoms): 535 to 818 s each on 60 vCPUs (AMD EPYC, Intel Xeon).", "r²SCAN+rVV10 single point of a slab in our DFT code, 3 runs (60 to 112 atoms): 117 to 169 s each on 16 vCPUs (AMD EPYC)."]}